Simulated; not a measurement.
{"formula": "BaSbO(BO3)", "space_group": "Pnma", "property": "effective masses", "method": {"name": "r²SCAN without spin–orbit coupling or phonons, as the bare bands' conductivity masses, averaged over each edge's carriers at 300 K", "program": "The DFT code and BoltzTraP2 26.3.1", "known_error": "In our tests against HSE06 with spin–orbit coupling, r²SCAN's mean masses were 8% off for the electrons of 12 semiconductors and 13% off for the holes of nine, which were mostly too light."}, "notes": ["A carrier's mass is the harmonic mean over directions.", "The distance to the next band is the least at one k-point, among the states within 0.1 eV of the edge.", "Coordinates of k are in the reciprocal axes of the conventional cell.", "The remaining notes are on the crystal's structure and ground state.", "The gap in r²SCAN is typically 20 to 30% too narrow, by our tests."], "structure": {"cell": {"a": 8.662, "b": 5.076, "c": 9.824}, "sites": [["Ba", "4c", 0.0063, 0.25, 0.1883], ["Sb", "4c", 0.1964, 0.25, 0.5523], ["B", "4c", 0.298, 0.25, 0.9511], ["O", "4c", 0.3036, 0.25, 0.0908], ["O", "4c", 0.4132, 0.25, 0.5802], ["O", "8d", 0.2061, 0.5101, 0.3856]], "relaxed_in": "r²SCAN", "starting_structure": "a guess, made by putting other elements into another crystal's structure, and relaxing or resizing it with learned potentials"}, "values": {"electron_mass_mₑ": 0.97, "electron_masses_by_direction_mₑ": {"along c": 0.72, "along b": 0.86, "along a": 1.9}, "electron_density_of_states_mass_mₑ": 1.5, "effective_density_of_conduction_states_at_300_K_per_cm3": 4.7e+19, "conduction_bottom_at": "near k = (0.33, 0, 0)", "distance_to_the_next_conduction_band_eV": 0.0, "hole_mass_mₑ": 2.2, "hole_masses_by_direction_mₑ": {"along b": 0.82, "along a": 12, "along c": 24}, "hole_density_of_states_mass_mₑ": 11, "effective_density_of_valence_states_at_300_K_per_cm3": 8.7e+20, "valence_top_at": "near k = (0.46, 0.48, 0.04)", "distance_to_the_next_valence_band_eV": 0.0}, "ground_state": {"method": "r²SCAN", "program": "dft", "energy_above_hull_meV_per_atom": 0, "magnetic_order": "none"}, "notes_on_the_results": {"notes": ["Two bands meet at the valence top."]}, "run_times": {"this_property": ["r²SCAN single point with band energies, 6 runs (28 atoms, 24 k-points): from 13 s (bands at 35 k-points) to 42 s (bands at 320 k-points) on 16 vCPUs (AMD EPYC), summing to 2.9 min.", "r²SCAN single point with band energies (28 atoms, 24 k-points, bands at 2 k-points): 20 s on 4 vCPUs (AMD EPYC).", "BoltzTraP2, band interpolation and Boltzmann transport (28 atoms, 8 bands, 468 irreducible k-points): 18 s on 4 vCPUs (AMD EPYC).", "Together these used 49 vCPU-minutes."]}}